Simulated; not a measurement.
{"step": "AlHI* → AlI* + H*", "face": "CoAl(110)", "method": "r²SCAN+rVV10 single points in two plane-wave PAW programs, our DFT code and VASP 6.6.1 (at 600 eV, mostly on its GW or hard potentials, with real-space projectors and from a rough start in RPBE), on a saddle and the minima on its two sides, as rev-vdW-DF2 made them from a learned potential's path. They share the slab of 64 atoms, the k-mesh and the smearing. Both values are without spin, so that they can be compared. rev-vdW-DF2 found no moment at the saddle, though r²SCAN may have a lower, magnetic state. The minima needn't be the lowest states of the reactants and products, and a star marks what is adsorbed. This tests the programs, and says nothing of the functional's own error.", "bonded": {"before": "Al to 2 Al and 2 Co; H to 1 Co", "top": "Al to 2 Al and 2 Co; H to 1 Co", "after": "Al to 2 Al and 2 Co; H to 2 Co"}, "top_above_the_minimum_before_it_eV": {"our DFT code": 0.022, "VASP": 0.023, "difference": "0.001 eV, of values near zero"}, "top_above_the_minimum_after_it_eV": {"our DFT code": 0.156, "VASP": 0.156, "difference": "0.000 eV, 0.0% of their mean size"}, "run_times": ["r²SCAN+rVV10 single point on a slab in our DFT code, with a search for lower electronic states, 3 runs (67 atoms): 74 to 98 s each on 16 vCPUs (AMD EPYC)."]}